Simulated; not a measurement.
{"reaction": "SiClF2CH3 + HF → SiClF3 + CH4", "what": "Protolysis in the gas: the F of HF takes the place of CH3 on Si, and that leaves with its H.", "about": "One reaction of two uncharged molecules in the gas. The first is a precursor for atomic layer or chemical vapour deposition, a fragment of one or the product of its earlier exchanges, and the other a co-reactant, etchant, by-product or radical that it may meet. Such reactions run where doses overlap, and are only analogues of those on a surface. The reaction was listed by rule, so the same pair may react faster in another way, and its molecules may never have been made. Each is taken as a monomer, though some, such as BH3 and many of Al's, dimerise. Formulas show which atoms are joined, and no multiple bonds.", "method": {"program": "PySCF 2.15.1, in Gaussian basis sets with density fitting. Elements beyond Kr have scalar-relativistic core potentials, and lighter ones no relativity.", "search": "The learned potential OrbMol-v2 searched each molecule's shapes, conformers and spins. It sought the path from random guesses with the bonds half made, and by drawing the free molecules together, and followed each saddle down on both sides. Isomers of one complex are taken to interconvert freely.", "structures": "The lowest few forms of each molecule and the lowest path's saddles were relaxed in ωB97X-D3(BJ), in def2-TZVP with def2-SVP on C and H. So were that path's intermediates, and the reactants' complex and the deepest one where the potential binds them by over 34 kJ/mol, in one whole spin. That functional also gave the harmonic vibrations (by finite differences), the dipoles, the Mayer bond orders and the Hirshfeld charges, whose free atoms are spherical, spin-restricted Hartree–Fock ones.", "energies": "Single points on those structures in def2-TZVPD, with no counterpoise correction. ωB97M-V is the main method, and each molecule has the spin that is lowest in it. Open shells are unrestricted, and so is a singlet saddle, pair's complex or molecule with a partly filled d shell, where ωB97X-D3(BJ) finds that lower. Those states were tested for stability only in that functional, from which the others start. The d⁰ molecules of Cr, Ru and Os were tested too, unless a doubt says otherwise, but are taken as open shells only where all four functionals prefer that by 8 kJ/mol or more, since exact exchange favours it. Other singlet molecules are restricted and untested. r²SCAN has no exact exchange, and usually puts barriers too low. Spin–orbit coupling is left out, but for the levels of free O, OH and halogen atoms, which are from separate first-order PBE0 runs in our DFT code.", "CCSD(T)": "On restricted Hartree–Fock orbitals with a frozen core, in def2-TZVPP, plus MP2's change on going to def2-QZVPP. It isn't extrapolated to a complete basis. Transition metals' outer s and p shells, and the d shells of Ga to Br and In to I, are correlated in these valence bases with no counterpoise correction, which overbinds their saddles and complexes (by up to 26 kJ/mol, or 39%, in a few tests in MP2).", "thermal_terms": "Ideal gases at 1 bar, of rigid rotors with unscaled harmonic vibrations, each in one conformer. The entropy of modes under about 100 cm⁻¹ is damped by Grimme's formula. All the methods share these terms.", "rates": "Transition-state theory from the free reactants over each saddle, with Eckart's tunnelling. That is in series with their meeting, as hard spheres 5 Å across, and with the products' parting, by detailed balance with such a meeting (or for a single product, with its falling apart at kT/h). They're forward rates, in the limit of high pressure, with any complex in a steady state. An error of 10 kJ/mol changes one eightfold at 300 °C. The shared entropies' error can be tenfold too, and isn't in the spread."}, "known_errors": ["Against measurements on small molecules, ωB97M-V missed three of our five marks. Its reaction enthalpies are off by 7 kJ/mol on average (8%) in 27 cases with no transition metal, which passed, and by 20 (24%) in 14 with one, which missed. Its 16 rates of abstraction are off threefold on average, which passed. Its 12 other rates are off twentyfold, and their changes between like cases by 106%, which missed. The worst are its only two of transition metals: Ti(NMe2)4 with NH3 is ten million times too slow, for no known reason, and Fe(CO)4 with H2, which changes spin, 20,000 times too fast. Its 20 activation energies are off by 7 kJ/mol (42%), which missed. In that order CCSD(T), which lacks that Ti case, is off by 6%, 16%, elevenfold, eightfold and 21%. Four more cases have no calculated rate. Nearly all the rates are of silanes and germanes, and none is of Mo, W, Ru, Rh or Ir, nor of an exchange between centres, a silylation, an addition to an oxo or a transfer of O.", "In 47 random cases with a rate, most of them small, a separate search from other random starts gave one over ten times higher in 1 (2%), by 300,000 times, and over ten times lower in 2.", "DFT refines only the potential's lowest saddle for a stage, unless that fails. "], "molecules": {"SiClF2CH3": {"spin": "singlet", "reacting_bonds": ["Si–C 1.83 Å, order 1.17"], "charges_e": ["Si +0.51"], "dipole_D": 2.31, "symmetry_number": 1}, "HF": {"spin": "singlet", "reacting_bonds": ["H–F 0.93 Å, order 0.97"], "dipole_D": 1.9, "symmetry_number": 1}, "SiClF3": {"spin": "singlet", "reacting_bonds": ["Si–F 1.57 Å, order 1.19"], "charges_e": ["Si +0.59"], "dipole_D": 0.63, "symmetry_number": 3}, "CH4": {"spin": "singlet", "reacting_bonds": ["H–C 1.10 Å, order 1.00"], "dipole_D": 0.0, "symmetry_number": 12}}, "reaction_enthalpy_at_298_K_kJ_mol": {"ωB97M-V": -126.5, "PW6B95-D3(BJ)": -129.1, "PBE0-D3(BJ)": -118.9, "r²SCAN-D4": -133.1, "CCSD(T)": -131.2, "range": "14.2 kJ/mol, 11% of their mean size", "signs": "agree"}, "of_which_zero_point_kJ_mol": 4.1, "reaction_entropy_at_298_K_J_mol_K": -15.0, "ωB97M-V_reaction_free_energy_at_1_bar_kJ_mol": {"100 °C": -120.8, "200 °C": -119.0, "300 °C": -117.0, "400 °C": -114.8}, "paths": [{"whole_spin": "singlet", "tries": 192, "path": "The lowest found. A lower one may exist.", "stages": [{"saddle_between": "the reactants' complex and the products' complex, by descents in DFT", "imaginary_mode_cm-1": "977i", "enthalpy_over_the_free_reactants_at_298_K_kJ_mol": {"ωB97M-V": 145.8, "PW6B95-D3(BJ)": 145.1, "PBE0-D3(BJ)": 140.8, "r²SCAN-D4": 128.0, "CCSD(T)": 161.3, "range": "33.3 kJ/mol, 23% of their mean size", "signs": "agree"}, "of_which_zero_point_kJ_mol": -0.4, "entropy_at_298_K_J_mol_K": -150.1, "parting": ["Si–C 2.05 Å, order 0.75", "H–F 1.21 Å, order 0.36"], "forming": ["Si–F 1.87 Å, order 0.63", "H–C 1.33 Å, order 0.43"], "other_bonds_between_the_two": ["Si–H 1.80 Å, order 0.15"], "charge_on_the_first_reactants_atoms_e": 0.04, "structure_Å": "C 0.00 0.00 0.00; H 0.27 -0.70 -0.80; H -0.09 1.00 -0.48; H -0.99 -0.23 0.42; Si 1.15 -0.77 1.51; F 0.42 -2.18 1.25; F 2.63 -1.23 1.18; Cl 0.60 -0.48 3.44; F 1.76 1.00 1.42; H 0.89 0.77 0.61"}]}], "rates": {"°C": [100, 200, 300, 400], "log10_rate_constant_cm3_per_molecule_and_s": {"ωB97M-V": [-34.4, -30.0, -27.2, -25.1], "PW6B95-D3(BJ)": [-34.3, -30.0, -27.1, -25.0], "PBE0-D3(BJ)": [-33.7, -29.5, -26.7, -24.7], "r²SCAN-D4": [-31.9, -28.1, -25.5, -23.7], "CCSD(T)": [-36.6, -31.7, -28.6, -26.3], "range": [4.7, 3.6, 3.1, 2.6]}, "ωB97M-V_log10_chance_per_collision": [-25.1, -20.8, -18.0, -16.0], "ωB97M-V_limited_at_300_°C_by": "a saddle", "ωB97M-V_tunnelling_factor_at_the_highest_saddle": [2.0, 1.5, 1.3, 1.2]}, "run_times": ["search over shapes, conformers and spins, with the learned potential OrbMol-v2, 4 runs (2 to 8 atoms): 9 to 21 s each on 4 vCPUs (AMD EPYC, Intel Xeon).", "ωB97X-D3(BJ) relaxations and vibrations, and single points in four functionals, in PySCF, 2 runs (5 to 8 atoms): 79 to 91 s each on 8 vCPUs (AMD EPYC).", "ωB97X-D3(BJ) relaxations and vibrations, and single points in four functionals, in PySCF, 2 runs (2 to 5 atoms): 10 to 15 s each on 4 vCPUs (AMD EPYC).", "search for a reaction's path, with the learned potential OrbMol-v2, 2 runs (10 atoms): 188 to 322 s each on 16 vCPUs (AMD EPYC).", "ωB97X-D3(BJ) saddle search and vibrations, and single points in four functionals, in PySCF (10 atoms): 547 s on 8 vCPUs (AMD EPYC).", "CCSD(T) in a triple-zeta basis, and MP2 in that and a quadruple-zeta one, in PySCF (10 atoms): 548 s on 16 vCPUs (AMD EPYC).", "CCSD(T) in a triple-zeta basis, and MP2 in that and a quadruple-zeta one, in PySCF, 2 runs (5 to 8 atoms): 111 to 209 s each on 8 vCPUs (AMD EPYC).", "CCSD(T) in a triple-zeta basis, and MP2 in that and a quadruple-zeta one, in PySCF, 2 runs (2 to 5 atoms): 4 to 7 s each on 4 vCPUs (AMD EPYC)."]}